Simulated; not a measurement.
{"material": "Fm-3m SnTe(100) on Aea2 Si₂CN₄(100)", "family": "junctions of semiconductors and insulators", "design": {"substrate": "Si2CN4", "film": "SnTe", "fit": 1}, "method": "One abrupt interface between two stoichiometric slabs in vacuum, at 0 K, with the film strained to the substrate. Indices are on the axes of each space group's standard setting. Each crystal was relaxed beforehand in r²SCAN+rVV10 in VASP. The learned potential PET-MAD ranked its faces and endings, and with D3 chose the arrangement, and but for magnetic metals and some other magnets set the film's thinning and inner displacements and each slab's far face, which DFT holds as they are. r²SCAN+rVV10 in our DFT code (PAW, 480 eV, dipole correction) relaxed up to 6 Å on each side of the interface, and the same atoms of each slab alone, for up to three pairs of endings. The values are those of the pair with the highest work of separation less the cost of its two cuts, which is the potential's less what the bare slabs gain in DFT. Band edges are those of the unstrained bulk crystals in HSE06, plus any spin–orbit shift, lined up by the atoms' potentials in each slab's middle, and followed to the interface along any field there. The spin–orbit shifts of SnTe are HSE06's own, on that build. They're how far the whole zone's edges move, against the mean potential, when the coupling is turned on.", "check_against_measurements": {"summary": "The valence offsets were compared with published measurements on 103 pairs, whatever face was measured, and the conduction offsets on 40, many of them derived from measured gaps. They were 0.91 and 0.93 eV off (root mean square). Half of the valence offsets were within 0.38 eV, but 19 missed by over 1 eV, and the worst by 3.9 eV. Sorted afterwards, those with a face that is said to be made neutral by a partly filled plane, or with a warning of a field, did no better than predicting no change, and those with a gap of over 6 eV were about 1.2 eV off. The work and the dipole are unchecked. About a fifth of the library was added after this comparison: most of its magnets, ordered alloys and semimetals, every crystal of over 24 atoms, and those with Pr, Nd or a noble gas.", "properties": {"valence offset": {"bar": "missed, with a mean error in a change of 0.92 eV, against a bar of 0.35 and 1.76 for predicting no change", "least_change_taken_as_resolved": "0.95 eV"}, "conduction offset": {"bar": "missed, with a mean error in a change of 0.70 eV, against a bar of 0.35 and 1.42 for predicting no change", "least_change_taken_as_resolved": "0.95 eV"}}}, "known_limit": "Our DFT code often warns that a k-mesh, which is shifted off Γ, lacks the crystal's symmetry. For 107 bulk crystals with that warning, the HSE06 gaps were within 0.1 eV of VASP's. Its effect on the slabs is untested.", "warnings": ["Nothing tests how far the two crystals would react in time, or whether this interface could be grown. Other faces, endings or oxygen contents can give very different values."], "caution": "Some of these results are doubtful; see the notes after them.", "substrate": {"formula": "Si2CN4", "space_group": "Aea2", "lattice_lengths_A": [5.447, 13.937, 4.835], "face": "(100)", "cells_in_the_ending": 1, "outer_planes_before_relaxing": "SiN, CN₂ at 0.7 Å, SiN at 1.3 Å, SiN at 2.8 Å", "on_the_relaxed_bare_face": "each element's outermost atom lies at a depth of 0.0 Å for N, 0.4 Å for C and 0.5 Å for Si", "hse06_gap_eV": 5.76, "r2scan_rvv10_gap_without_spin_orbit_coupling_eV": 4.9, "spin_orbit_coupling_included": false, "bare_ionisation_energy_eV": 7.68, "bare_electron_affinity_eV": 1.92}, "film": {"formula": "SnTe", "space_group": "Fm-3m", "lattice_lengths_A": [6.337, 6.337, 6.337], "face": "(100)", "cells_in_the_ending": 1, "outer_planes_before_relaxing": "SnTe, SnTe at 3.2 Å", "on_the_relaxed_bare_face": "each element's outermost atom lies at a depth of 0.0 Å for Te and 0.1 Å for Sn", "note": "The lattice lengths are the unstrained crystal's, and the bare levels the strained film's.", "hse06_gap_eV": null, "r2scan_rvv10_gap_without_spin_orbit_coupling_eV": 0.06, "spin_orbit_coupling_included": true, "bare_ionisation_energy_eV": null, "bare_electron_affinity_eV": null}, "fit": "5 cells of SnTe(100) on 3 of Si₂CN₄(100), with [01-3] along [01-3], in 101.1 Å² and 217 atoms; the film is strained by +2.4% and −1.7% in the plane and +0.1% along its normal", "values": {"valence_offset_eV": null, "conduction_offset_eV": null, "work_of_separation_J_per_m2": 0.73, "shortest_distance_across_A": 2.2, "interface_dipole_eV": -0.98, "alignment": null}, "standard_errors": {}, "definitions": {"valence_offset_eV": "The film's valence edge less the substrate's.", "conduction_offset_eV": "The film's conduction edge less the substrate's.", "work_of_separation_J_per_m2": "The energy to part the interface into two relaxed slabs, with the film still strained.", "shortest_distance_across_A": "The shortest distance between an atom of the substrate and one of the film.", "interface_dipole_eV": "How far joining raises the film's levels against the substrate's, from where a common vacuum level puts them."}, "search": ["the learned potential PET-MAD, with D3's dispersion, relaxed 32 placings, and has a work of separation of 0.78 J/m² for this one", "Si₂CN₄ ends, before relaxing and in one cell of its face, in SiN, CN₂ at 0.7 Å, SiN at 1.3 Å, SiN at 2.8 Å", "SnTe ends, before relaxing and in one cell of its face, in SnTe, SnTe at 3.2 Å"], "other_endings": [], "bonding": "shortest distance across 2.20 Å (Sn–N, the film's atom first); contacts within 1.17 times their covalent radii and 0.7 Å of both atoms' shortest: Sn–N 3.0 per nm² at 2.20–2.24 Å, Te–Si 3.0 per nm² at 2.60–2.62 Å", "structure": {"cell_A": [[7.253, 6.968, 0.0], [-7.253, 6.968, 0.0], [0.0, 0.0, 53.76]], "symbols": "N Si N C N Si N N Si N C N Si N N Si N C N Si N N Si N C N Si N N Si N C N Si N N Si N C N Si N N Si N C N Si N N Si N C N Si N N Si N C N Si N N Si N C N Si N N Si N C N Si N N Si N C N Si N N Si N C N Si N N Si N C N Si N N Si N C N Si N N Si N C N Si N N Si N C N Si N N Si N C N Si N N Si N C N Si N N Si N C N Si N N Si N C N Si N Sn Te Sn Te Sn Te Sn Te Sn Te Sn Te Sn Te Sn Te Sn Te Sn Te Sn Te Sn Te Sn Te Sn Te Sn Te Sn Te Sn Te Sn Te Sn Te Sn Te Sn Te Sn Te Sn Te Sn Te Sn Te Sn Te Sn Te Sn Te Sn Te Sn Te Sn Te Sn Te Sn Te Sn Te Sn Te", "substrate_atoms": 147, "positions_from_the_learned_potential_A": [[1.68, 9.65, 7.38], [0.19, 9.3, 7.87], [-0.53, 7.8, 7.8], [-0.29, 6.6, 7.83], [-4.99, 5.42, 7.86], [2.4, 10.76, 8.39], [-0.75, 10.46, 8.67], [1.68, 10.71, 10.01], [0.0, 11.07, 10.13], [-0.27, 12.73, 10.31], [2.2, 6.93, 10.61], [2.19, 8.1, 10.89], [2.42, 9.76, 11.23], [-0.75, 10.16, 11.39], [1.68, 10.14, 12.74], [0.01, 9.78, 12.9], [-0.27, 8.16, 13.28], [-0.24, 6.97, 13.42], [-5.11, 5.77, 13.57], [2.42, 11.12, 13.95], [-0.74, 10.77, 14.1], [1.68, 10.77, 15.47], [0.01, 11.12, 15.62], [-0.27, 12.74, 16.01], [2.18, 6.97, 16.15], [2.14, 8.16, 16.29], [2.42, 9.78, 16.67], [-0.74, 10.14, 16.83], [1.68, 10.14, 18.19], [0.01, 9.78, 18.35], [-0.27, 8.16, 18.73], [-0.24, 6.97, 18.87], [-5.11, 5.77, 19.01], [2.42, 11.12, 19.4], [-0.74, 10.77, 19.55], [1.67, 10.78, 20.91], [-0.0, 11.15, 21.05], [-0.28, 12.77, 21.46], [2.26, 7.02, 21.58], [2.14, 8.2, 21.84], [2.44, 9.84, 22.12], [-0.76, 10.18, 22.28], [1.68, 10.35, 23.61], [0.07, 9.84, 23.73], [0.05, 8.16, 24.07], [0.03, 7.01, 23.69], [-4.61, 5.95, 24.24], [2.58, 11.29, 24.74], [-0.69, 10.47, 25.09], [-3.15, 9.65, 7.38], [-4.64, 9.3, 7.87], [-5.37, 7.8, 7.8], [-5.12, 6.6, 7.83], [4.68, 5.42, 7.86], [-2.44, 10.76, 8.39], [1.66, 3.5, 8.67], [-3.16, 10.71, 10.01], [2.42, 4.1, 10.13], [2.15, 5.76, 10.31], [-2.63, 6.93, 10.61], [-2.65, 8.1, 10.89], [-2.41, 9.76, 11.23], [1.67, 3.19, 11.39], [-3.15, 10.14, 12.74], [2.42, 2.82, 12.9], [-5.11, 8.16, 13.28], [-5.08, 6.97, 13.42], [4.56, 5.77, 13.57], [-2.41, 11.12, 13.95], [1.68, 3.8, 14.1], [-3.15, 10.77, 15.47], [2.42, 4.15, 15.62], [2.14, 5.77, 16.01], [-2.66, 6.97, 16.15], [-2.69, 8.16, 16.29], [-2.41, 9.78, 16.67], [1.68, 3.17, 16.83], [-3.15, 10.14, 18.19], [2.42, 2.82, 18.35], [-5.11, 8.16, 18.73], [-5.08, 6.97, 18.87], [4.56, 5.77, 19.01], [-2.41, 11.12, 19.4], [1.68, 3.8, 19.55], [-3.16, 10.73, 20.92], [2.44, 4.19, 21.05], [2.31, 5.85, 21.35], [-2.65, 6.99, 21.67], [-2.68, 8.15, 21.99], [-2.44, 9.82, 22.19], [1.68, 3.27, 22.31], [-3.19, 10.29, 23.7], [2.37, 3.03, 23.89], [-5.06, 8.33, 24.31], [-4.84, 7.14, 24.26], [4.91, 5.76, 24.83], [-2.26, 11.03, 24.94], [1.57, 4.07, 24.99], [-0.73, 2.68, 7.38], [-2.22, 2.33, 7.87], [4.3, 7.8, 7.8], [4.55, 6.6, 7.83], [-0.15, 5.42, 7.86], [-0.02, 3.79, 8.39], [-3.17, 3.5, 8.67], [-0.74, 3.74, 10.01], [-2.42, 4.1, 10.13], [-2.69, 5.76, 10.31], [7.04, 6.93, 10.61], [-0.23, 1.13, 10.89], [0.0, 2.79, 11.23], [-3.16, 3.19, 11.39], [-0.74, 3.17, 12.74], [-2.41, 2.82, 12.9], [4.56, 8.16, 13.28], [4.59, 6.97, 13.42], [-0.27, 5.77, 13.57], [0.01, 4.15, 13.95], [-3.15, 3.8, 14.1], [-0.74, 3.8, 15.47], [-2.41, 4.15, 15.62], [-2.69, 5.77, 16.01], [7.01, 6.97, 16.15], [-0.27, 1.2, 16.29], [0.01, 2.82, 16.67], [-3.15, 3.17, 16.83], [-0.74, 3.17, 18.19], [-2.41, 2.82, 18.35], [4.56, 8.16, 18.73], [4.59, 6.97, 18.87], [-0.27, 5.77, 19.01], [0.01, 4.15, 19.4], [-3.15, 3.8, 19.55], [-0.74, 3.8, 20.91], [-2.4, 4.18, 21.05], [-2.68, 5.82, 21.39], [7.07, 6.99, 21.6], [-0.15, 1.21, 21.77], [0.02, 2.84, 22.12], [-3.14, 3.19, 22.26], [-0.75, 3.2, 23.65], [-2.4, 2.75, 23.76], [4.75, 8.0, 23.97], [4.82, 6.88, 24.37], [-0.02, 5.84, 23.38], [0.0, 4.52, 24.48], [-3.21, 3.52, 25.02], [5.86, 6.01, 46.28], [-2.82, 10.16, 46.38], [-2.83, 10.18, 43.37], [5.89, 5.98, 43.3], [5.87, 6.0, 40.07], [-2.84, 10.18, 40.07], [-2.84, 10.18, 36.9], [5.87, 6.0, 36.9], [5.87, 6.0, 33.72], [-2.84, 10.18, 33.72], [-2.76, 10.19, 30.71], [5.81, 6.03, 30.61], [5.73, 6.16, 27.6], [-2.89, 10.25, 27.34], [1.51, 4.62, 46.28], [0.08, 1.8, 46.38], [0.07, 1.82, 43.37], [1.53, 4.59, 43.3], [1.51, 4.6, 40.07], [0.06, 1.82, 40.07], [0.06, 1.82, 36.9], [1.51, 4.6, 36.9], [1.51, 4.6, 33.72], [0.06, 1.82, 33.72], [0.09, 1.86, 30.51], [1.5, 4.6, 30.64], [1.59, 4.52, 27.14], [0.21, 1.71, 27.45], [0.06, 8.8, 46.28], [-1.37, 5.98, 46.38], [-1.38, 6.0, 43.37], [0.08, 8.77, 43.3], [0.06, 8.79, 40.07], [-1.39, 6.0, 40.07], [-1.39, 6.0, 36.9], [0.06, 8.79, 36.9], [0.06, 8.79, 33.72], [-1.39, 6.0, 33.72], [-1.29, 5.96, 30.66], [0.04, 8.81, 30.55], [-0.21, 9.05, 26.73], [-1.09, 5.65, 26.54], [-4.3, 7.4, 46.28], [1.53, 11.56, 46.38], [1.52, 11.57, 43.37], [-4.27, 7.38, 43.3], [-4.29, 7.39, 40.07], [1.51, 11.57, 40.07], [1.51, 11.57, 36.9], [-4.29, 7.39, 36.9], [-4.29, 7.39, 33.72], [1.51, 11.57, 33.72], [1.58, 11.5, 30.69], [-4.34, 7.41, 30.53], [-4.41, 7.41, 27.52], [1.72, 11.44, 27.18], [-2.85, 3.22, 46.28], [2.98, 7.37, 46.38], [2.97, 7.39, 43.37], [-2.82, 3.2, 43.3], [-2.84, 3.21, 40.07], [2.96, 7.39, 40.07], [2.96, 7.39, 36.9], [-2.84, 3.21, 36.9], [-2.84, 3.21, 33.72], [2.96, 7.39, 33.72], [2.93, 7.41, 30.45], [-2.86, 3.2, 30.66], [-2.8, 3.17, 27.14], [3.02, 7.31, 27.44]], "relaxed_positions_A": [[1.68, 9.65, 7.38], [0.19, 9.3, 7.87], [-0.53, 7.8, 7.8], [-0.29, 6.6, 7.83], [-4.99, 5.42, 7.86], [2.4, 10.76, 8.39], [-0.75, 10.46, 8.67], [1.68, 10.71, 10.01], [0.0, 11.07, 10.13], [-0.27, 12.73, 10.31], [2.2, 6.93, 10.61], [2.19, 8.1, 10.89], [2.42, 9.76, 11.23], [-0.75, 10.16, 11.39], [1.68, 10.14, 12.74], [0.01, 9.78, 12.9], [-0.27, 8.16, 13.28], [-0.24, 6.97, 13.42], [-5.11, 5.77, 13.57], [2.42, 11.12, 13.95], [-0.74, 10.77, 14.1], [1.68, 10.77, 15.47], [0.01, 11.12, 15.62], [-0.27, 12.74, 16.01], [2.18, 6.97, 16.15], [2.14, 8.16, 16.29], [2.42, 9.78, 16.67], [-0.74, 10.14, 16.83], [1.68, 10.14, 18.19], [0.01, 9.78, 18.35], [-0.27, 8.16, 18.73], [-0.24, 6.97, 18.87], [-5.11, 5.77, 19.01], [2.42, 11.12, 19.4], [-0.74, 10.77, 19.55], [1.67, 10.79, 20.91], [-0.01, 11.15, 21.06], [-0.29, 12.78, 21.43], [2.25, 7.04, 21.57], [2.15, 8.21, 21.82], [2.44, 9.85, 22.13], [-0.76, 10.2, 22.28], [1.68, 10.35, 23.61], [0.06, 9.84, 23.75], [0.04, 8.16, 24.03], [0.04, 7.01, 23.68], [-4.59, 5.94, 24.22], [2.59, 11.28, 24.75], [-0.7, 10.46, 25.11], [-3.15, 9.65, 7.38], [-4.64, 9.3, 7.87], [-5.37, 7.8, 7.8], [-5.12, 6.6, 7.83], [4.68, 5.42, 7.86], [-2.44, 10.76, 8.39], [1.66, 3.5, 8.67], [-3.16, 10.71, 10.01], [2.42, 4.1, 10.13], [2.15, 5.76, 10.31], [-2.63, 6.93, 10.61], [-2.65, 8.1, 10.89], [-2.41, 9.76, 11.23], [1.67, 3.19, 11.39], [-3.15, 10.14, 12.74], [2.42, 2.82, 12.9], [-5.11, 8.16, 13.28], [-5.08, 6.97, 13.42], [4.56, 5.77, 13.57], [-2.41, 11.12, 13.95], [1.68, 3.8, 14.1], [-3.15, 10.77, 15.47], [2.42, 4.15, 15.62], [2.14, 5.77, 16.01], [-2.66, 6.97, 16.15], [-2.69, 8.16, 16.29], [-2.41, 9.78, 16.67], [1.68, 3.17, 16.83], [-3.15, 10.14, 18.19], [2.42, 2.82, 18.35], [-5.11, 8.16, 18.73], [-5.08, 6.97, 18.87], [4.56, 5.77, 19.01], [-2.41, 11.12, 19.4], [1.68, 3.8, 19.55], [-3.16, 10.74, 20.92], [2.43, 4.19, 21.06], [2.31, 5.86, 21.32], [-2.66, 7.0, 21.66], [-2.69, 8.16, 21.97], [-2.44, 9.83, 22.19], [1.68, 3.28, 22.32], [-3.19, 10.29, 23.71], [2.37, 3.02, 23.9], [-5.07, 8.31, 24.3], [-4.83, 7.13, 24.25], [4.92, 5.76, 24.82], [-2.26, 11.03, 24.96], [1.56, 4.04, 25.01], [-0.73, 2.68, 7.38], [-2.22, 2.33, 7.87], [4.3, 7.8, 7.8], [4.55, 6.6, 7.83], [-0.15, 5.42, 7.86], [-0.02, 3.79, 8.39], [-3.17, 3.5, 8.67], [-0.74, 3.74, 10.01], [-2.42, 4.1, 10.13], [-2.69, 5.76, 10.31], [7.04, 6.93, 10.61], [-0.23, 1.13, 10.89], [0.0, 2.79, 11.23], [-3.16, 3.19, 11.39], [-0.74, 3.17, 12.74], [-2.41, 2.82, 12.9], [4.56, 8.16, 13.28], [4.59, 6.97, 13.42], [-0.27, 5.77, 13.57], [0.01, 4.15, 13.95], [-3.15, 3.8, 14.1], [-0.74, 3.8, 15.47], [-2.41, 4.15, 15.62], [-2.69, 5.77, 16.01], [7.01, 6.97, 16.15], [-0.27, 1.2, 16.29], [0.01, 2.82, 16.67], [-3.15, 3.17, 16.83], [-0.74, 3.17, 18.19], [-2.41, 2.82, 18.35], [4.56, 8.16, 18.73], [4.59, 6.97, 18.87], [-0.27, 5.77, 19.01], [0.01, 4.15, 19.4], [-3.15, 3.8, 19.55], [-0.74, 3.81, 20.91], [-2.41, 4.19, 21.06], [-2.69, 5.83, 21.37], [7.05, 7.0, 21.59], [-0.16, 1.22, 21.75], [0.02, 2.86, 22.13], [-3.14, 3.21, 22.28], [-0.76, 3.21, 23.65], [-2.41, 2.75, 23.78], [4.74, 8.0, 23.95], [4.82, 6.88, 24.36], [0.01, 5.83, 23.39], [0.01, 4.51, 24.5], [-3.22, 3.51, 25.05], [5.85, 5.98, 46.32], [-2.83, 10.13, 46.42], [-2.84, 10.15, 43.4], [5.88, 5.95, 43.34], [5.86, 5.97, 40.11], [-2.84, 10.15, 40.11], [-2.84, 10.15, 36.93], [5.86, 5.97, 36.93], [5.86, 5.97, 33.76], [-2.84, 10.15, 33.76], [-2.79, 10.2, 30.73], [5.86, 5.97, 30.63], [5.7, 6.15, 27.63], [-2.91, 10.21, 27.36], [1.5, 4.59, 46.32], [0.07, 1.77, 46.42], [0.06, 1.79, 43.4], [1.53, 4.56, 43.34], [1.51, 4.58, 40.11], [0.06, 1.79, 40.11], [0.06, 1.79, 36.93], [1.51, 4.58, 36.93], [1.51, 4.58, 33.76], [0.06, 1.79, 33.76], [0.08, 1.86, 30.53], [1.51, 4.58, 30.65], [1.58, 4.51, 27.18], [0.15, 1.7, 27.46], [0.05, 8.77, 46.32], [-1.38, 5.95, 46.42], [-1.39, 5.97, 43.4], [0.08, 8.74, 43.34], [0.06, 8.76, 40.11], [-1.39, 5.97, 40.11], [-1.39, 5.97, 36.93], [0.06, 8.76, 36.93], [0.06, 8.76, 33.76], [-1.39, 5.97, 33.76], [-1.29, 5.95, 30.7], [0.04, 8.77, 30.55], [-0.22, 9.07, 26.79], [-1.08, 5.68, 26.56], [-4.3, 7.37, 46.32], [1.52, 11.53, 46.42], [1.51, 11.54, 43.4], [-4.27, 7.35, 43.34], [-4.29, 7.36, 40.11], [1.51, 11.54, 40.11], [1.51, 11.54, 36.93], [-4.29, 7.36, 36.93], [-4.29, 7.36, 33.76], [1.51, 11.54, 33.76], [1.58, 11.48, 30.72], [-4.29, 7.35, 30.53], [-4.46, 7.4, 27.52], [1.68, 11.46, 27.2], [-2.85, 3.19, 46.32], [2.97, 7.35, 46.42], [2.96, 7.36, 43.4], [-2.82, 3.17, 43.34], [-2.84, 3.18, 40.11], [2.96, 7.36, 40.11], [2.96, 7.36, 36.93], [-2.84, 3.18, 36.93], [-2.84, 3.18, 33.76], [2.96, 7.36, 33.76], [2.91, 7.42, 30.43], [-2.84, 3.19, 30.66], [-2.82, 3.19, 27.18], [3.02, 7.35, 27.41]], "largest_force_eV_per_A": 0.039}, "notes_on_the_results": {"warnings": ["Over the whole zone, and with spin–orbit coupling, HSE06 leaves SnTe next to no gap, so it has no band edges to line up."], "why_null": "Values of hse06_gap_eV, bare_ionisation_energy_eV, bare_electron_affinity_eV, valence_offset_eV, conduction_offset_eV and alignment that aren't known to be sound are left out."}, "run_times": ["structure search with the learned potential PET-MAD and D3 (217 atoms): 802 s on 16 vCPUs (AMD EPYC).", "r²SCAN+rVV10 potentials and edges of a bulk crystal in our DFT code, 2 runs (2 to 14 atoms): 4 to 5 s each on 16 vCPUs (AMD EPYC).", "HSE06 band edges of a bulk crystal in our DFT code, 2 runs (2 to 14 atoms): 4 to 16 s each on 16 vCPUs (AMD EPYC).", "r²SCAN+rVV10 relaxation of a slab in our DFT code, 3 runs (70 to 217 atoms): 41 to 1,268 s each on 16 vCPUs (AMD EPYC).", "r²SCAN+rVV10 single point of a slab in our DFT code, 3 runs (70 to 217 atoms): 27 to 185 s each on 16 vCPUs (AMD EPYC).", "HSE06 band edges of Si₂CN₄, at listed points and over the zone, in our DFT code (14 atoms): 15 s on 16 vCPUs (Intel Xeon).", "HSE06 band edges of SnTe, at listed points and over the zone, in our DFT code (2 atoms): 7 s on 16 vCPUs (AMD EPYC).", "HSE06 band edges of SnTe over the zone, without and with spin–orbit coupling, each started from r²SCAN, in our DFT code (2 atoms): 16 s on 16 vCPUs (Intel Xeon)."]}